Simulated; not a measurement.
{"property": "segregation of a dopant, solute or vacancy to a planar fault", "host": "InP", "host_structure": "zinc-blende", "fault": "coherent twin boundary on (1 1 1)", "guest": "Al on a site of In, neutral", "series": ["Guests on sites of In at the coherent twin boundary on (1 1 1) in zinc-blende InP"], "definition": "A segregation energy is that of the cell with the guest at a site, less that with it at the reference, 8.2 Å from the fault's middle. A negative one means that the fault binds the guest. The twin is a rotated one, which keeps the crystal's polarity. The record is for this charge alone, which needn't be the stable one.", "method": "r²SCAN in VASP 6.6.1, with plane waves and PAW, in a fixed periodic cell of 240 sites, in which the faults lie 17 Å apart and the guest 14.6 Å from its images. The learned potential PET-MAD, which knows no charge, relaxed 20 starts, with the guest or its neighbours pushed off each site. r²SCAN relaxed every atom, from each ideal site, shaken and without symmetry. It took the PAW files P, In and Al, and our own optimiser moved the atoms. Any Bader charges are critic2's, on VASP's grid, and any moments are within the PAW spheres. The plane waves had a cutoff of 350 eV, with Gaussian smearing of 0.01 eV, and energies are taken to zero width. The k-mesh was 2×2×1, shifted off Γ. Each final structure was run with and without spin, unless it had closed shells and a gap of over 0.4 eV, and the lower state kept. HSE06 and PBEsol repeated the main sites as single points on r²SCAN's structures, at 350 and 350 eV. The structures were scaled by 0.998 for PBEsol, which brings the pure host to that functional's own volume. HSE06 began from r²SCAN's spin, at the one k-point (¼, ¼, ¼) and with a coarser grid for the orbitals, and its energies add r²SCAN's change from those to its own mesh and grid. There is no spin–orbit coupling, and no vibration or temperature. Neighbours are listed out to 3.14 Å, or to 1.22 times the nearest one's distance if that is more. The clean fault's and the perfect crystal's values are from smaller cells, with their own meshes and cutoffs.", "known_errors": "No segregation energy has been checked against a measurement. Wider or longer cells moved ten guests' energies by 0.003 eV (3%) on average, and at most by 0.019. A search with about three times the starts, and harder shakes, changed one of 32 cases drawn at random by over 0.01 eV: an interstitial H, by 0.08. None of those guests had a lone pair. Any checks and tests that are quoted were made in another program, our DFT code, on like cells. On 33 cases in semiconductors, the two programs' segregation energies differed on average by 0.005 eV (2%) in r²SCAN and 0.004 (2%) in HSE06, and at most by 0.04 of 1.5 eV.", "segregation_energy_on_the_site_nearest_the_fault's_middle_eV": {"r2SCAN": 0.016, "HSE06": 0.013, "PBEsol": 0.013}, "agreement": "The methods agree on the sign. They span 0.003, or 21% of their mean size.", "lowest_site_near_the_fault": {"height_ang": 2.15, "segregation_energy_eV": {"r2SCAN": -0.003, "HSE06": -0.004, "PBEsol": -0.005}}, "sites": [{"height_ang": -1.29, "segregation_energy_eV": {"r2SCAN": 0.016, "HSE06": 0.013, "PBEsol": 0.013}, "r2SCAN": {"without_the_guest": {"stacking": "hexagonal", "neighbours_ang": "3 P at 2.576, 1 P at 2.582"}, "neighbours_ang": "3 P at 2.405, 1 P at 2.411", "move_off_the_site_ang": 0.0, "bader_charge_e": 2.1, "gap_on_a_mesh_that_misses_the_band_edges_eV": 1.74}}, {"height_ang": 2.15, "segregation_energy_eV": {"r2SCAN": -0.003, "HSE06": -0.004, "PBEsol": -0.005}, "r2SCAN": {"without_the_guest": {"stacking": "cubic", "neighbours_ang": "4 P at 2.574"}, "neighbours_ang": "4 P at 2.404", "move_off_the_site_ang": 0.0, "bader_charge_e": 2.1, "gap_on_a_mesh_that_misses_the_band_edges_eV": 1.74}}, {"height_ang": -4.73, "segregation_energy_eV": {"r2SCAN": 0.0}, "r2SCAN": {"without_the_guest": {"stacking": "cubic", "neighbours_ang": "4 P at 2.575"}, "neighbours_ang": "4 P at 2.404", "move_off_the_site_ang": 0.0, "bader_charge_e": 2.1, "gap_on_a_mesh_that_misses_the_band_edges_eV": 1.74}}, {"height_ang": 5.58, "segregation_energy_eV": {"r2SCAN": 0.0}, "r2SCAN": {"without_the_guest": {"stacking": "cubic", "neighbours_ang": "4 P at 2.575"}, "neighbours_ang": "4 P at 2.404", "move_off_the_site_ang": 0.0, "bader_charge_e": 2.1, "gap_on_a_mesh_that_misses_the_band_edges_eV": 1.74}}, {"height_ang": -8.16, "role": "the reference", "stands_at_eV": 0.0, "r2SCAN": {"without_the_guest": {"stacking": "cubic", "neighbours_ang": "4 P at 2.575"}, "neighbours_ang": "4 P at 2.404", "move_off_the_site_ang": 0.0, "bader_charge_e": 2.1, "gap_on_a_mesh_that_misses_the_band_edges_eV": 1.74}}], "change_in_the_fault's_energy_for_each_percent_of_those_sites_mJ_per_m2": {"about": "It's an estimate for dilute guests spread at random, with no segregation. One part sums the energies on the 3 atomic planes of In nearest the fault, and is uncertain by about 0.2, from the reference alone. The other is from the fault's own stress, as each per cent changes the lattice by −0.086%, taken as alike along all axes.", "r2SCAN": 0.0, "its_parts": {"from_the_sites": 0.1, "from_the_lattice": -0.1}}, "relaxation_volume_at_the_reference_from_the_cell's_pressure_r2SCAN_ang3": -13.5, "clean_fault_r2SCAN": {"energy_mJ_per_m2": 8.3, "expansion_along_the_normal_ang": 0.007, "volume_for_each_site_ang3": 26.29}, "perfect_crystal_r2SCAN": {"space_group": "F-43m (216)", "unstrained_cell_to_which_the_indices_refer": {"a_ang": 5.946, "b_ang": 5.946, "c_ang": 5.946, "alpha": 90.0, "beta": 90.0, "gamma": 90.0}, "bulk_modulus_at_fixed_shape_and_sites_GPa": 70, "unstrained_gap_on_its_own_denser_mesh_eV": 0.94}, "structures_r2SCAN": {"about": "The atoms are those nearest the guest, in Å from it, with z along the fault's normal.", "cell_ang": [[12.614, -7.283, 0.0], [0.0, 14.566, 0.0], [0.0, 0.0, 34.347]], "at_a_height_of_-1.29_ang": ["Al 0.000 0.000 0.000", "P -1.963 1.133 -0.801", "P 1.965 1.133 -0.801", "P 0.001 -2.269 -0.801", "P 0.000 -0.001 2.411", "In -2.075 1.198 -3.389", "In 2.079 1.198 -3.389", "In 0.002 -2.400 -3.389", "In 2.076 1.198 3.395", "In -4.156 -0.006 0.001", "In -2.077 1.198 3.395", "In -2.073 3.602 0.001", "In 2.075 3.603 0.001", "In -0.001 -2.399 3.395", "In 4.158 -0.006 0.001", "In -2.083 -3.598 0.001", "In 2.084 -3.599 0.000"], "at_the_reference": ["Al 0.000 0.000 0.000", "P 0.000 0.000 2.402", "P -1.964 1.134 -0.798", "P 1.965 1.134 -0.798", "P 0.000 -2.269 -0.798", "In -2.075 1.198 -3.387", "In 2.076 1.199 -3.387", "In -2.077 -1.199 3.387", "In 2.077 -1.199 3.387", "In 0.000 -2.398 -3.387", "In 0.000 2.399 3.387", "In -4.157 -0.001 -0.001", "In -2.077 3.601 -0.001", "In 2.078 3.601 -0.001", "In 4.158 -0.002 -0.001", "In -2.080 -3.600 -0.001", "In 2.080 -3.601 -0.001"]}, "run_times": ["r²SCAN relaxation of the perfect crystal, in VASP (2 atoms): 128 s on 16 vCPUs (AMD EPYC).", "r²SCAN relaxation of a fault, with single points of it and of the perfect crystal, in VASP (20 atoms): 197 s on 32 vCPUs (AMD EPYC).", "a search of a guest's sites and forms on the learned potential PET-MAD (240 atoms): 101 s on 16 vCPUs (AMD EPYC).", "r²SCAN runs of the wide cell without a guest, in VASP, 2 runs (240 atoms): 921 to 3,933 s each on 32 vCPUs (AMD EPYC).", "r²SCAN relaxation and single point of a guest at one site, in VASP, 5 runs (240 atoms): 2,395 to 3,561 s each on 32 vCPUs (AMD EPYC).", "HSE06 single points on r²SCAN's structures, in VASP, 3 runs (240 atoms): 5,164 to 6,803 s each on 32 vCPUs (AMD EPYC).", "PBEsol search for the perfect crystal's volume, in VASP (2 atoms): 20 s on 16 vCPUs (AMD EPYC).", "PBEsol single points on r²SCAN's structures, in VASP, 3 runs (240 atoms): 424 to 650 s each on 32 vCPUs (AMD EPYC)."]}